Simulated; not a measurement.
{"reaction": "BCl3 + CH3CH(CH3)OH → BCl2OCH(CH3)2 + HCl", "what": "Protolysis in the gas: the CH3CH(CH3)O of CH3CH(CH3)OH takes the place of Cl on B, and that leaves with its H.", "about": "One reaction of two uncharged molecules in the gas. The first is a precursor for atomic layer or chemical vapour deposition, a fragment of one or the product of its earlier exchanges, and the other a co-reactant, etchant, by-product or radical that it may meet. Such reactions run where doses overlap, and are only analogues of those on a surface. The reaction was listed by rule, so the same pair may react faster in another way, and its molecules may never have been made. Each is taken as a monomer, though some, such as BH3 and many of Al's, dimerise. Formulas show which atoms are joined, and no multiple bonds.", "method": {"program": "PySCF 2.15.1, in Gaussian basis sets with density fitting. Elements beyond Kr have scalar-relativistic core potentials, and lighter ones no relativity.", "search": "The learned potential OrbMol-v2 searched each molecule's shapes, conformers and spins. It sought the path from random guesses with the bonds half made, and by drawing the free molecules together, and followed each saddle down on both sides. Isomers of one complex are taken to interconvert freely.", "structures": "The lowest few forms of each molecule and the lowest path's saddles were relaxed in ωB97X-D3(BJ), in def2-TZVP with def2-SVP on C and H. So were that path's intermediates, and the reactants' complex and the deepest one where the potential binds them by over 34 kJ/mol, in one whole spin. That functional also gave the harmonic vibrations (by finite differences), the dipoles, the Mayer bond orders and the Hirshfeld charges, whose free atoms are spherical, spin-restricted Hartree–Fock ones.", "energies": "Single points on those structures in def2-TZVPD, with no counterpoise correction. ωB97M-V is the main method, and each molecule has the spin that is lowest in it. Open shells are unrestricted, and so is a singlet saddle, pair's complex or molecule with a partly filled d shell, where ωB97X-D3(BJ) finds that lower. Those states were tested for stability only in that functional, from which the others start. The d⁰ molecules of Cr, Ru and Os were tested too, unless a doubt says otherwise, but are taken as open shells only where all four functionals prefer that by 8 kJ/mol or more, since exact exchange favours it. Other singlet molecules are restricted and untested. r²SCAN has no exact exchange, and usually puts barriers too low. Spin–orbit coupling is left out, but for the levels of free O, OH and halogen atoms, which are from separate first-order PBE0 runs in our DFT code.", "CCSD(T)": "On restricted Hartree–Fock orbitals with a frozen core, in def2-TZVPP, plus MP2's change on going to def2-QZVPP. It isn't extrapolated to a complete basis. Transition metals' outer s and p shells, and the d shells of Ga to Br and In to I, are correlated in these valence bases with no counterpoise correction, which overbinds their saddles and complexes (by up to 26 kJ/mol, or 39%, in a few tests in MP2).", "thermal_terms": "Ideal gases at 1 bar, of rigid rotors with unscaled harmonic vibrations, each in one conformer. The entropy of modes under about 100 cm⁻¹ is damped by Grimme's formula. All the methods share these terms.", "rates": "Transition-state theory from the free reactants over each saddle, with Eckart's tunnelling. That is in series with their meeting, as hard spheres 5 Å across, and with the products' parting, by detailed balance with such a meeting (or for a single product, with its falling apart at kT/h). They're forward rates, in the limit of high pressure, with any complex in a steady state. An error of 10 kJ/mol changes one eightfold at 300 °C. The shared entropies' error can be tenfold too, and isn't in the spread."}, "known_errors": ["Against measurements on small molecules, ωB97M-V missed three of our five marks. Its reaction enthalpies are off by 7 kJ/mol on average (8%) in 27 cases with no transition metal, which passed, and by 20 (24%) in 14 with one, which missed. Its 16 rates of abstraction are off threefold on average, which passed. Its 12 other rates are off twentyfold, and their changes between like cases by 106%, which missed. The worst are its only two of transition metals: Ti(NMe2)4 with NH3 is ten million times too slow, for no known reason, and Fe(CO)4 with H2, which changes spin, 20,000 times too fast. Its 20 activation energies are off by 7 kJ/mol (42%), which missed. In that order CCSD(T), which lacks that Ti case, is off by 6%, 16%, elevenfold, eightfold and 21%. Four more cases have no calculated rate. Nearly all the rates are of silanes and germanes, and none is of Mo, W, Ru, Rh or Ir, nor of an exchange between centres, a silylation, an addition to an oxo or a transfer of O.", "In 47 random cases with a rate, most of them small, a separate search from other random starts gave one over ten times higher in 1 (2%), by 300,000 times, and over ten times lower in 2.", "DFT refines only the potential's lowest saddle for a stage, unless that fails. "], "molecules": {"BCl3": {"spin": "singlet", "reacting_bonds": ["B–Cl 1.74 Å, order 1.33"], "charges_e": ["B +0.16"], "dipole_D": 0.0, "symmetry_number": 6}, "CH3CH(CH3)OH": {"spin": "singlet", "reacting_bonds": ["H–O 0.96 Å, order 0.98"], "dipole_D": 1.7, "symmetry_number": 1}, "BCl2OCH(CH3)2": {"spin": "singlet", "reacting_bonds": ["B–O 1.33 Å, order 1.49"], "charges_e": ["B +0.20"], "dipole_D": 2.88, "symmetry_number": 1}, "HCl": {"spin": "singlet", "reacting_bonds": ["H–Cl 1.28 Å, order 0.99"], "dipole_D": 1.26, "symmetry_number": 1}}, "reaction_enthalpy_at_298_K_kJ_mol": {"ωB97M-V": -72.2, "PW6B95-D3(BJ)": -70.2, "PBE0-D3(BJ)": -66.1, "r²SCAN-D4": -68.8, "CCSD(T)": -72.6, "range": "6.5 kJ/mol, 9% of their mean size", "signs": "agree"}, "of_which_zero_point_kJ_mol": -7.4, "reaction_entropy_at_298_K_J_mol_K": -19.3, "ωB97M-V_reaction_free_energy_at_1_bar_kJ_mol": {"100 °C": -64.5, "200 °C": -61.9, "300 °C": -59.2, "400 °C": -56.6}, "paths": [{"whole_spin": "singlet", "tries": 176, "path": "The lowest found. A lower one may exist.", "stages": [{"saddle_between": "the reactants' complex and the products' complex, by descents on the potential, whose saddle is like this one", "imaginary_mode_cm-1": "1050i", "enthalpy_over_the_free_reactants_at_298_K_kJ_mol": {"ωB97M-V": 12.8, "PW6B95-D3(BJ)": 17.4, "PBE0-D3(BJ)": 7.5, "r²SCAN-D4": 2.1, "CCSD(T)": 18.7, "range": "16.6 kJ/mol, 142% of their mean size", "signs": "agree"}, "of_which_zero_point_kJ_mol": -7.1, "entropy_at_298_K_J_mol_K": -169.3, "parting": ["B–Cl 2.35 Å, order 0.54", "H–O 1.20 Å, order 0.40"], "forming": ["B–O 1.46 Å, order 0.96", "H–Cl 1.56 Å, order 0.54"], "charge_on_the_first_reactants_atoms_e": -0.22, "structure_Å": "Cl 0.00 0.00 0.00; B -1.04 -0.98 1.02; Cl -1.26 -3.03 -0.11; Cl -0.53 -1.36 2.66; C -3.53 0.57 2.33; H -3.78 1.29 1.54; H -2.55 0.83 2.77; H -4.29 0.63 3.12; C -3.50 -0.84 1.76; H -3.22 -1.57 2.53; C -4.80 -1.26 1.10; H -5.07 -0.56 0.29; H -4.73 -2.28 0.68; H -5.61 -1.25 1.84; O -2.47 -0.89 0.72; H -2.35 -1.95 0.16"}], "lowest_complexes_found": [{"what": "the reactants' complex", "enthalpy_over_the_free_reactants_at_298_K_kJ_mol": {"ωB97M-V": -60.9, "PW6B95-D3(BJ)": -52.5, "PBE0-D3(BJ)": -57.4, "r²SCAN-D4": -54.7, "range": "8.4 kJ/mol, 15% of their mean size", "signs": "agree"}, "entropy_at_298_K_J_mol_K": -170.2, "parting": ["B–Cl 1.82 Å, order 1.18", "H–O 0.97 Å, order 0.90"], "forming": ["B–O 1.59 Å, order 0.73", "H–Cl 2.61 Å, order 0.02"], "charge_on_the_first_reactants_atoms_e": -0.38}]}], "rates": {"°C": [100, 200, 300, 400], "log10_rate_constant_cm3_per_molecule_and_s": {"ωB97M-V": [-16.9, -16.5, -16.2, -15.9], "PW6B95-D3(BJ)": [-17.5, -17.0, -16.6, -16.3], "PBE0-D3(BJ)": [-16.2, -15.9, -15.7, -15.5], "r²SCAN-D4": [-15.5, -15.4, -15.3, -15.2], "CCSD(T)": [-17.7, -17.1, -16.7, -16.4], "range": [2.2, 1.7, 1.4, 1.2]}, "ωB97M-V_log10_chance_per_collision": [-7.4, -7.1, -6.8, -6.6], "ωB97M-V_limited_at_300_°C_by": "a saddle", "ωB97M-V_tunnelling_factor_at_the_highest_saddle": [1.9, 1.5, 1.3, 1.2]}, "run_times": ["search over shapes, conformers and spins, with the learned potential OrbMol-v2, 4 runs (2 to 14 atoms): 10 to 31 s each on 4 vCPUs (AMD EPYC).", "ωB97X-D3(BJ) relaxations and vibrations, and single points in four functionals, in PySCF, 3 runs (2 to 12 atoms): 8 to 201 s each on 4 vCPUs (AMD EPYC).", "ωB97X-D3(BJ) relaxations and vibrations, and single points in four functionals, in PySCF (14 atoms): 670 s on 8 vCPUs (Intel Xeon).", "search for a reaction's path, with the learned potential OrbMol-v2, 2 runs (16 atoms): 394 to 495 s each on 16 vCPUs (AMD EPYC).", "ωB97X-D3(BJ) saddle search and vibrations, and single points in four functionals, in PySCF (16 atoms): 839 s on 8 vCPUs (Intel Xeon).", "ωB97X-D3(BJ) relaxation of a complex, its vibrations, and single points in four functionals, in PySCF (16 atoms): 925 s on 8 vCPUs (Intel Xeon).", "CCSD(T) in a triple-zeta basis, and MP2 in that and a quadruple-zeta one, in PySCF (16 atoms): 2,305 s on 32 vCPUs (AMD EPYC).", "CCSD(T) in a triple-zeta basis, and MP2 in that and a quadruple-zeta one, in PySCF, 2 runs (2 to 4 atoms): 4 to 63 s each on 4 vCPUs (AMD EPYC).", "CCSD(T) in a triple-zeta basis, and MP2 in that and a quadruple-zeta one, in PySCF (12 atoms): 253 s on 8 vCPUs (Intel Xeon).", "CCSD(T) in a triple-zeta basis, and MP2 in that and a quadruple-zeta one, in PySCF (14 atoms): 1,076 s on 16 vCPUs (AMD EPYC)."]}